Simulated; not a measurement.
{"property": "nucleation of a metal on a surface: a small cluster, flat against heaped", "metal": "Ag", "atoms": 2, "substrate": "Mo(110), with half a layer of O in threefold hollows (2×1)", "series": ["Ag clusters on Mo(110), with half a layer of O in threefold hollows (2×1), by the number of atoms", "Clusters of 2 atoms on Mo(110), with half a layer of O in threefold hollows (2×1), by the metal", "Clusters of 2 Ag atoms, by the substrate"], "slab": "The slab was cut from the bulk crystal, with 4 atomic layers. The lowest 2 are held at the bulk's places. Its cell has 72 atoms. The pattern of O is borrowed from W(110).", "method": "Plane-wave PAW DFT, with a dipole correction, a 3×3 k-mesh and 0.15 eV of Gaussian smearing, from which the energies are extrapolated to none. r²SCAN+rVV10 (cutoff 570 eV) chose the structures. RPBE (510 eV) and PBEsol (510 eV) relaxed those again wherever they give a value, with no wider search. All are on r²SCAN+rVV10's lattice. In the DFT code each final energy had a search for lower electronic states with collinear spins, which doesn't try every magnetic order. There is no spin–orbit, zero-point or thermal term, and no vibrations were calculated. The free atom is in each method's lowest state, which needn't be the real atom's.", "search": "The learned potentials PET-MAD-S v1.6.0 and PET-OMat-S v1.0.0 (with D3) and a third one relaxed 350 random, grown and altered starts, and any that split or came within 4.3 Å of its periodic image was dropped. r²SCAN+rVV10 at 450 eV on a 2×2 k-mesh shifted off Γ began to relax 4 of their low structures, and went on with 3, of which 2 had the full settings. A potential also chose some of the relaxations' steps, but every structure here ends on DFT's own forces (at most 0.06 eV/Å, or 0.08 in the other relaxed methods).", "definitions": "A cluster is heaped if an atom sits on top of others, or stands over 1.2 Å above one and clearly further from the slab, so an upright one counts. Any other is called flat, and can be tilted, puckered or even three-dimensional. Either may be a saddle. One under which a bond of the slab has parted counts apart, as reacted. Reactions, alloying and defects weren't searched for. But for their difference, the energies are of the lower of flat and heaped, and a positive binding is a gain.", "known_errors": "This method missed our own marks against measurements. In r²SCAN+rVV10, dimers' binding on metals had a median error of 47% (0.09 eV; always guessing the measured median gives 34%), too strong in 6 of 14, with the right sign in 10 of 11 changes over 0.1 eV. Lone atoms' binding, nearly all on metals, had a median error of 26% (0.53 eV; always guessing the measured median gives 15%), too strong in 21 of 26, with the right sign in 48 of 62 changes over 0.1 eV. Whether the flat cluster of six is the lower gave the observed wetting in 50 of 59 pairs, and wrongly said 'wets' in 9 and 'does not wet' in 0, while guessing that metals alone are wetted gets 50. No nitride, silica or passivated face was among these. A search of twice the effort from another seed, on 25 random pairs of this sort, ended over 0.1 eV lower for 8 of 129 structures and as much higher for 1 (by at most 1.2 eV, or 11% of that one's binding against free atoms). It found 6 forms that the first hadn't, and missed 3. With a denser mesh (and a metal one layer thicker) or a wider sheet, the binding per atom of 12 clusters of four against free atoms moved by at most 0.09 eV (2%). Heaped less flat moved by at most 0.11 eV (10% of its mean size), but for one case whose new search missed the lowest heap, by 2.0 eV.", "doubts": ["Some of these results are doubtful; see the notes after them."], "energies_eV": {"binding per atom, against lone adatoms": {"r²SCAN+rVV10": 0.13, "RPBE": 0.09, "PBEsol": 0.14}, "binding of the last atom, against a lone adatom": {"r²SCAN+rVV10": 0.27, "RPBE": 0.18, "PBEsol": 0.28}, "energy per atom over the bulk metal": {"r²SCAN+rVV10": 0.65, "RPBE": 0.43, "PBEsol": 0.61}, "binding per atom, against free atoms": {"r²SCAN+rVV10": 2.52, "RPBE": 1.59, "PBEsol": 2.47}}, "agreement_on_the_sign": {"binding per atom, against lone adatoms": "all 3 methods agree"}, "forms_not_found": {"heaped": "The potentials' search gave no heaped structure, so DFT tried none."}, "reacted_over_the_lowest_intact_in_r²SCAN+rVV10_eV": -0.28, "structures_in_r²SCAN+rVV10": {"surface_cell_ang": [[10.89, 0.0], [-3.63, 10.27]], "flat": {"shape": "a line", "raised_atoms": 0, "distances_between_neighbours_ang": [2.78], "each_atom's_nearest_in_the_slab_ang": ["Mo 2.80, Mo 2.85, Mo 2.86, O 3.00, O 3.04", "Mo 2.82, Mo 2.84, Mo 2.86, O 2.94, O 3.12, O 3.23"], "heights_over_the_clean_slab's_highest_atom_but_H_ang": [1.17, 1.15], "largest_move_of_a_slab_atom_but_H_ang": 0.12, "bader_charge_e": -0.03, "atoms'_Hirshfeld_moments_muB": [0.0, 0.0], "moment_of_the_cell_muB": 0.0, "work_function_eV": 4.44, "binding_within_the_cluster_lifted_off_and_frozen_eV": 1.61, "binding_of_that_frozen_cluster_to_the_slab_eV": 3.44, "distance_to_its_periodic_image_ang": 8.1, "atoms_from_its_middle_ang": ["Ag 0.47 -1.31 0.01", "Ag -0.47 1.31 -0.01"], "nearest_slab_atoms_ang": ["Mo 0.90 0.25 -2.28", "Mo 0.00 2.82 -2.35", "Mo -1.72 0.11 -2.26", "Mo -0.81 -2.46 -2.26", "Mo 1.82 -2.35 -2.30", "O -3.18 1.05 -1.14", "O -2.28 -1.55 -1.15", "O 3.28 -1.51 -1.14", "O 2.43 1.09 -1.13", "O 1.45 3.64 -1.15", "Mo -2.59 2.69 -2.25"]}, "reacted": {"shape": "a line", "distances_between_neighbours_ang": [2.81], "each_atom's_nearest_in_the_slab_ang": ["Mo 2.76, Mo 2.77, Mo 3.08, Mo 3.10", "Mo 2.77, Mo 2.77, Mo 3.05, Mo 3.12"], "heights_over_the_clean_slab's_highest_atom_but_H_ang": [1.1, 1.09], "slab_bonds_parted": {"Mo–O": 4}, "largest_move_of_a_slab_atom_but_H_ang": 1.8, "bader_charge_e": -0.15, "atoms'_Hirshfeld_moments_muB": [0.0, 0.0], "moment_of_the_cell_muB": 0.0, "work_function_eV": 4.49, "distance_to_its_periodic_image_ang": 8.1, "atoms_from_its_middle_ang": ["Ag -0.46 1.32 0.01", "Ag 0.46 -1.32 0.00"], "nearest_slab_atoms_ang": ["Mo -1.31 -0.06 -2.23", "Mo 1.28 0.09 -2.24", "Mo -0.41 -2.64 -2.28", "Mo 0.39 2.65 -2.28", "Mo 2.18 -2.54 -2.21", "Mo -2.20 2.55 -2.22", "O 1.83 3.46 -1.10", "O -1.86 -3.43 -1.10", "O 3.63 -1.69 -1.09", "O 2.77 0.89 -1.08", "O -2.79 -0.87 -1.07", "O -3.66 1.71 -1.09"]}}, "lone_adatom": {"binding_against_the_free_atom_eV": {"r²SCAN+rVV10": 2.39, "RPBE": 1.5, "PBEsol": 2.33}, "in_r²SCAN+rVV10": {"each_atom's_nearest_in_the_slab_ang": ["Mo 2.78, Mo 2.81, Mo 2.83, O 2.96, O 3.02"], "heights_over_the_clean_slab's_highest_atom_but_H_ang": [1.1], "largest_move_of_a_slab_atom_but_H_ang": 0.06, "bader_charge_e": 0.02, "atoms'_Hirshfeld_moments_muB": [0.0], "moment_of_the_cell_muB": 0.0, "work_function_eV": 4.63}}, "free_atom's_unpaired_electrons": {"r²SCAN+rVV10": 1.0, "RPBE": 1.0, "PBEsol": 1.0}, "bulk_metal_cohesive_energy_eV": {"r²SCAN+rVV10": 3.17, "RPBE": 2.02, "PBEsol": 3.09}, "clean_slab_in_r²SCAN+rVV10": {"work_function_eV": 5.16}, "notes_on_the_results": {"doubts": ["With 2 Ag a reacted structure lies lower in r²SCAN+rVV10, so the intact ones that the energies use are only metastable."]}, "run_times": ["relaxations with a learned potential, and not DFT, 3 runs (73 to 74 atoms): 4 to 15 s each on one shared H100.", "search for a cluster's structures on the learned potential PET-MAD-S v1.6.0, 2 runs (73 to 74 atoms): 184 to 450 s each on 8 vCPUs (AMD EPYC).", "search for a cluster's structures on the learned potential PET-OMat-S v1.0.0, 2 runs (73 to 74 atoms): 321 to 533 s each on 8 vCPUs (AMD EPYC, Intel Xeon).", "r²SCAN+rVV10 points of a first look at a cluster, in the DFT code, 2 runs (73 to 74 atoms): 12 s each on one H100.", "r²SCAN+rVV10 points of a first look at a cluster (first steps chosen on PET-MAD-S v1.6.0, corrected to them), in the DFT code, 2 runs (73 to 74 atoms): 18 to 21 s each on one H100.", "r²SCAN+rVV10 points of a first look at a cluster (first steps chosen on PET-OMat-S v1.0.0, corrected to them), in the DFT code, 5 runs (73 to 74 atoms): 16 to 23 s each on one H100.", "r²SCAN+rVV10 points that relax a cluster (first steps chosen on PET-OMat-S v1.0.0, corrected to them), in the DFT code, 3 runs (73 to 74 atoms): 26 to 39 s each on one H100.", "r²SCAN+rVV10 points that relax a cluster, with the search for lower states (first steps chosen on PET-MAD-S v1.6.0, corrected to them), in the DFT code, 2 runs (73 to 74 atoms): 61 to 64 s each on one H100.", "r²SCAN+rVV10 points that relax a cluster, with the search for lower states (first steps chosen on PET-OMat-S v1.0.0, corrected to them), in the DFT code (74 atoms): 70 s on one H100.", "RPBE points that relax a cluster, with the search for lower states (first steps chosen on PET-MAD-S v1.6.0, corrected to them), in the DFT code, 2 runs (73 to 74 atoms): 37 to 48 s each on one H100.", "PBEsol points that relax a cluster, with the search for lower states (first steps chosen on PET-MAD-S v1.6.0, corrected to them), in the DFT code, 2 runs (73 to 74 atoms): 31 to 34 s each on one H100.", "r²SCAN+rVV10 single points of a cluster lifted off its slab, with the search for lower states, in the DFT code (2 atoms): 9 s on one H100.", "r²SCAN+rVV10 relaxation of a clean slab (72 atoms): 692 s on 16 vCPUs (AMD EPYC).", "test of whether clusters break a slab's bonds, on the learned potential PET-MAD-S v1.6.0 (76 atoms): 94 s on 4 vCPUs (Intel Xeon).", "test of whether clusters break a slab's bonds, on the learned potential PET-OMat-S v1.0.0 (76 atoms): 177 s on 4 vCPUs (Intel Xeon).", "drawing of a cluster's random starts, 14 runs (73 to 78 atoms): 2 to 6 s each on 4 vCPUs (AMD EPYC, Intel Xeon).", "RPBE relaxation of a clean slab, 2 runs (72 atoms): 84 to 401 s each on 16 vCPUs (AMD EPYC).", "PBEsol relaxation of a clean slab, 2 runs (72 atoms): 57 to 295 s each on 16 vCPUs (AMD EPYC).", "r²SCAN+rVV10 single point of a clean slab, with the search for lower states, in the DFT code (72 atoms): 1,004 s on 16 vCPUs (Intel Xeon).", "r²SCAN+rVV10 states of a free atom in the DFT code (1 atoms): 38 s on 8 vCPUs (AMD EPYC).", "r²SCAN+rVV10 relaxation of a bulk metal in the DFT code (1 atoms): 9 s on 8 vCPUs (AMD EPYC).", "RPBE single point of a clean slab, with the search for lower states, in the DFT code (72 atoms): 368 s on 16 vCPUs (AMD EPYC).", "RPBE states of a free atom in the DFT code (1 atoms): 11 s on 8 vCPUs (AMD EPYC).", "RPBE relaxation of a bulk metal in the DFT code (1 atoms): 8 s on 8 vCPUs (AMD EPYC).", "PBEsol single point of a clean slab, with the search for lower states, in the DFT code (72 atoms): 280 s on 16 vCPUs (AMD EPYC).", "PBEsol states of a free atom in the DFT code (1 atoms): 12 s on 8 vCPUs (AMD EPYC).", "PBEsol relaxation of a bulk metal in the DFT code (1 atoms): 8 s on 8 vCPUs (AMD EPYC)."]}